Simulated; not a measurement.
{"material": "Fm-3m Pt(110) on P31c Ge₃N₄(10-10)", "family": "metals on semiconductors and insulators", "design": {"substrate": "Ge3N4", "film": "Pt", "fit": 1}, "method": "One abrupt interface between two stoichiometric slabs in vacuum, at 0 K, with the film strained to the substrate. Indices are on the axes of each space group's standard setting. Each crystal was relaxed beforehand in r²SCAN+rVV10 in VASP. The learned potential PET-MAD ranked its faces and endings, and with D3 chose the arrangement, and but for magnetic metals and some other magnets set the film's thinning and inner displacements and each slab's far face, which DFT holds as they are. r²SCAN+rVV10 in our DFT code (PAW, 480 eV, dipole correction) relaxed up to 6 Å on each side of the interface, and the same atoms of each slab alone, for up to three pairs of endings. The values are those of the pair with the highest work of separation less the cost of its two cuts, which is the potential's less what the bare slabs gain in DFT. Band edges are those of the unstrained bulk crystals in HSE06, plus any spin–orbit shift from r²SCAN in VASP, lined up by the atoms' potentials in each slab's middle, and followed to the interface along any field there.", "check_against_measurements": {"summary": "The barriers were compared with published measurements on 249 pairs, whatever face was measured and with a pair's two barriers related by its measured gap, and were 0.45 eV off for electrons and 0.53 for holes (root mean square), with the largest misses on wide gaps. Their differences between two substrates under one metal beat predicting none, though for electrons only narrowly without the gaps of over 5 eV, but those between two metals on one substrate didn't: they were 0.44 eV off against 0.38, though 70% of those measured at 0.2 eV or more had the right sign. The works were compared with those of 62 pairs, mostly from liquid drops on ceramics or glass and then raised by 28% (the median by which the solid metals' calculated surface energies exceed their liquids' measured surface tensions), and were 0.76 J/m² too high on average, most of all on nitrides, SiC and diamond, and their differences were worse than predicting none (1.04 against 0.54 J/m²). The dipole is unchecked. Where two metals' barriers were calculated to differ by 0.65 eV or more, the measured difference was typically a third of that, so a ranking of metals is the calculation's, and may not hold in real contacts. The 25 electron barriers that were calculated at 0.6 eV or less, with 1.5 eV or more for holes, were 0.5 eV too low on average. About a fifth of the library was added after this comparison: most of its magnets, ordered alloys and semimetals, every crystal of over 24 atoms, and those with Pr, Nd or a noble gas. Eleven electron barriers with those metals, seven of them Cr's, were then 0.77 eV off, or 0.43 without Cr on BN, which was 2.2 eV too low. Three more were stopped unfinished.", "properties": {"electron barrier": {"bar": "missed, with an error in a change of substrate of 0.63 eV, against a bar of 0.40 and 1.31 for predicting no change", "least_change_taken_as_resolved": "0.65 eV"}, "hole barrier": {"bar": "missed, with an error in a change of substrate of 0.80 eV, against a bar of 0.40 and 1.71 for predicting no change", "least_change_taken_as_resolved": "0.8 eV"}}, "failed": {"a barrier's change between two metals on one substrate": "an error of 0.44 eV, against a bar of 0.40 and 0.38 for predicting no change", "work of separation": "an error in a change of 1.04 J/m², against a bar of 0.45 and 0.54 for predicting no change"}}, "known_limit": "Against measurements of liquid metals on crystals with a gap, this method's works of separation did worse than predicting no change. They are those of ideal, clean faces, and can be many times the measured ones, above all on diamond, SiC and nitrides.", "warnings": ["Only those faces of Ge₃N₄ that have small cells were tried, so it may have one of lower energy.", "Nothing tests how far the two crystals would react in time, or whether this interface could be grown. Other faces, endings or oxygen contents can give very different values."], "caution": "Some of these results are doubtful; see the notes after them.", "substrate": {"formula": "Ge3N4", "space_group": "P31c", "lattice_lengths_A": [8.207, 8.207, 5.936], "face": "(10-10)", "cells_in_the_ending": 1, "outer_planes_before_relaxing": "Ge, GeN at 0.7 Å, N₄ at 1.3 Å, Ge at 1.8 Å (the cut goes through a plane of Ge₂, and leaves it partly filled, with Ge)", "on_the_relaxed_bare_face": "each element's outermost atom lies at a depth of 0.0 Å for Ge and 0.1 Å for N", "hse06_gap_eV": 3.82, "r2scan_rvv10_gap_without_spin_orbit_coupling_eV": 2.77, "spin_orbit_coupling_included": true, "bare_ionisation_energy_eV": 6.61, "bare_electron_affinity_eV": 2.79}, "film": {"formula": "Pt", "space_group": "Fm-3m", "lattice_lengths_A": [3.935, 3.935, 3.935], "face": "(110)", "cells_in_the_ending": 1, "outer_planes_before_relaxing": "Pt, Pt at 1.4 Å, Pt at 2.8 Å", "note": "The lattice lengths are the unstrained crystal's, and the bare levels the strained film's.", "bare_work_function_eV": 5.45}, "fit": "9 cells of Pt(110) on 2 of Ge₃N₄(10-10), with [1-1-4] along [1-210], in 97.4 Å² and 249 atoms; the film is strained by +0.5% and −1.7% in the plane and +1.2% along its normal", "values": {"electron_barrier_eV": 2.03, "hole_barrier_eV": 1.8, "work_of_separation_J_per_m2": 2.81, "shortest_distance_across_A": 1.97, "interface_dipole_eV": 0.64}, "standard_errors": {}, "definitions": {"electron_barrier_eV": "The substrate's conduction edge less the Fermi level.", "hole_barrier_eV": "The Fermi level less the substrate's valence edge.", "work_of_separation_J_per_m2": "The energy to part the interface into two relaxed slabs, with the film still strained.", "shortest_distance_across_A": "The shortest distance between an atom of the substrate and one of the film.", "interface_dipole_eV": "How far joining raises the film's levels against the substrate's, from where a common vacuum level puts them."}, "search": ["the learned potential PET-MAD, with D3's dispersion, relaxed 32 placings, and has a work of separation of 2.70 J/m² for this one", "Ge₃N₄ ends, before relaxing and in one cell of its face, in Ge, GeN at 0.7 Å, N₄ at 1.3 Å, Ge at 1.8 Å (the cut goes through a plane of Ge₂, and leaves it partly filled, with Ge)"], "other_endings": [], "bonding": "shortest distance across 1.97 Å (Pt–N, the film's atom first); contacts within 1.17 times their covalent radii and 0.7 Å of both atoms' shortest: Pt–N 9.2 per nm² at 1.97–2.28 Å, Pt–Ge 11.3 per nm² at 2.37–2.81 Å", "structure": {"cell_A": [[0.0, 8.207, 0.0], [-11.871, 0.0, 0.0], [0.0, 0.0, 46.08]], "symbols": "Ge Ge N N N N N Ge Ge Ge Ge N N N N N N Ge Ge Ge Ge N N N N N Ge Ge Ge Ge N N N N N Ge Ge Ge Ge N N N N N N Ge Ge Ge Ge N N N N N Ge Ge Ge Ge N N N N N Ge Ge Ge Ge N N N N N N Ge Ge Ge Ge N N N N N Ge Ge Ge Ge N N N N N Ge Ge Ge Ge N N N N N N Ge Ge Ge Ge N N N N N Ge Ge Ge Ge N N N N N Ge Ge Ge Ge N N N N N N Ge Ge Ge Ge N N N N N Ge Ge Ge Ge N N N N N Ge Ge Ge Ge N N N N N N Ge Ge Ge Ge N N N N N Ge Ge Pt Pt Pt Pt Pt Pt Pt Pt Pt Pt Pt Pt Pt Pt Pt Pt Pt Pt Pt Pt Pt Pt Pt Pt Pt Pt Pt Pt Pt Pt Pt Pt Pt Pt Pt Pt Pt Pt Pt Pt Pt Pt Pt Pt Pt Pt Pt Pt Pt Pt Pt Pt Pt Pt Pt Pt Pt Pt Pt Pt Pt Pt Pt Pt Pt Pt Pt Pt Pt Pt Pt Pt Pt Pt Pt Pt Pt Pt Pt Pt Pt", "substrate_atoms": 168, "positions_from_the_learned_potential_A": [[-0.08, 0.8, 6.69], [-3.19, 2.47, 7.38], [-4.22, 1.06, 6.83], [-1.42, 1.73, 7.32], [-3.68, 4.08, 7.04], [-5.83, 7.28, 7.27], [-2.79, 6.63, 7.66], [-4.12, 7.74, 7.93], [-1.19, 6.83, 8.49], [-1.25, 1.7, 9.23], [-3.12, 4.95, 8.51], [-1.34, 5.16, 9.22], [-2.87, 2.53, 9.33], [-4.24, 0.0, 9.7], [-1.21, 8.18, 9.74], [-5.73, 2.6, 9.74], [-4.37, 5.28, 9.88], [-0.03, 4.37, 10.22], [-4.21, 1.73, 10.28], [-4.18, 6.82, 10.87], [-1.2, 7.85, 11.51], [-5.68, 6.89, 11.93], [-2.71, 6.92, 11.95], [-0.37, 4.1, 12.04], [-4.32, 1.78, 12.11], [-1.35, 1.23, 12.43], [-0.0, 2.44, 12.72], [-0.0, 5.53, 13.15], [-2.97, 1.42, 13.31], [-2.97, 6.54, 13.73], [-4.32, 5.33, 14.02], [-1.35, 5.88, 14.34], [-3.34, 8.21, 14.41], [-5.68, 2.81, 14.51], [-2.71, 2.78, 14.53], [-4.17, 3.77, 14.98], [-1.21, 2.71, 15.59], [-1.21, 5.83, 16.17], [-2.97, 0.25, 16.2], [-1.35, 1.1, 16.46], [-2.71, 6.72, 16.76], [-4.17, 4.1, 16.78], [-1.2, 4.1, 16.78], [-5.68, 6.72, 16.8], [-4.32, 1.1, 17.1], [-0.0, 0.25, 17.37], [-4.17, 5.83, 17.39], [-4.17, 2.71, 17.97], [-1.21, 3.77, 18.58], [-5.68, 2.78, 19.04], [-2.71, 2.81, 19.05], [-0.37, 0.0, 19.15], [-4.32, 5.88, 19.22], [-1.35, 5.33, 19.54], [-0.0, 6.54, 19.83], [-0.0, 1.42, 20.25], [-2.97, 5.53, 20.42], [-2.97, 2.44, 20.84], [-4.32, 1.23, 21.13], [-1.35, 1.78, 21.45], [-3.34, 4.1, 21.52], [-5.68, 6.92, 21.62], [-2.71, 6.89, 21.63], [-4.17, 7.86, 22.1], [-1.2, 6.83, 22.7], [-1.22, 1.79, 23.25], [-2.96, 4.39, 23.3], [-1.34, 5.24, 23.63], [-2.74, 2.64, 23.86], [-4.17, 8.18, 23.92], [-1.21, 0.06, 23.83], [-5.7, 2.69, 23.87], [-4.26, 5.24, 24.27], [-11.83, 4.35, 24.52], [-4.23, 1.73, 24.39], [-4.14, 6.84, 25.22], [-1.21, 8.14, 25.63], [-5.66, 6.85, 26.22], [-2.63, 7.13, 26.32], [-0.2, 4.12, 26.35], [-4.4, 1.73, 26.25], [-1.39, 1.6, 26.34], [-11.76, 2.44, 27.1], [-2.88, 2.31, 27.16], [-6.01, 0.8, 6.69], [-9.12, 2.47, 7.38], [-10.16, 1.06, 6.83], [-7.36, 1.73, 7.32], [-9.62, 4.08, 7.04], [-11.76, 7.28, 7.27], [-8.73, 6.63, 7.66], [-10.06, 7.74, 7.93], [-7.12, 6.83, 8.49], [-7.19, 1.7, 9.23], [-9.06, 4.95, 8.51], [-7.27, 5.16, 9.22], [-8.8, 2.53, 9.33], [-10.17, 0.0, 9.7], [-7.15, 8.18, 9.74], [-11.66, 2.6, 9.74], [-10.31, 5.28, 9.88], [-5.96, 4.37, 10.22], [-10.14, 1.73, 10.28], [-10.12, 6.82, 10.87], [-7.14, 7.85, 11.51], [-11.61, 6.89, 11.93], [-8.64, 6.92, 11.95], [-6.31, 4.1, 12.04], [-10.26, 1.78, 12.11], [-7.29, 1.23, 12.43], [-5.94, 2.44, 12.72], [-5.94, 5.53, 13.15], [-8.9, 1.42, 13.31], [-8.9, 6.54, 13.73], [-10.26, 5.33, 14.02], [-7.29, 5.88, 14.34], [-9.28, 8.21, 14.41], [-11.61, 2.81, 14.51], [-8.64, 2.78, 14.53], [-10.11, 3.77, 14.98], [-7.14, 2.71, 15.59], [-7.14, 5.83, 16.17], [-8.9, 0.25, 16.2], [-7.29, 1.1, 16.46], [-8.64, 6.72, 16.76], [-10.1, 4.1, 16.78], [-7.14, 4.1, 16.78], [-11.61, 6.72, 16.8], [-10.26, 1.1, 17.1], [-5.94, 0.25, 17.37], [-10.11, 5.83, 17.39], [-10.11, 2.71, 17.97], [-7.14, 3.77, 18.58], [-11.61, 2.78, 19.04], [-8.64, 2.81, 19.05], [-6.31, 0.0, 19.15], [-10.26, 5.88, 19.22], [-7.29, 5.33, 19.54], [-5.94, 6.54, 19.83], [-5.94, 1.42, 20.25], [-8.9, 5.53, 20.42], [-8.9, 2.44, 20.84], [-10.26, 1.23, 21.13], [-7.29, 1.78, 21.45], [-9.28, 4.1, 21.52], [-11.61, 6.92, 21.62], [-8.64, 6.89, 21.63], [-10.11, 7.86, 22.06], [-7.14, 6.84, 22.68], [-7.16, 1.76, 23.28], [-8.89, 4.38, 23.31], [-7.29, 5.26, 23.6], [-8.66, 2.64, 23.85], [-10.11, 8.19, 23.85], [-7.12, 0.02, 23.87], [-11.6, 2.7, 23.76], [-10.22, 5.23, 24.28], [-5.91, 4.43, 24.5], [-10.16, 1.74, 24.35], [-10.16, 6.86, 25.12], [-7.06, 7.82, 25.65], [-11.68, 7.06, 26.2], [-8.75, 7.22, 26.32], [-6.4, 4.19, 26.26], [-10.4, 1.59, 26.14], [-7.36, 1.29, 26.38], [-5.98, 2.54, 26.86], [-9.12, 0.76, 27.13], [-3.43, 4.37, 39.39], [-4.09, 6.65, 38.18], [-6.07, 5.28, 36.69], [-4.1, 6.64, 35.28], [-3.44, 4.36, 33.9], [-4.06, 6.63, 32.49], [-3.41, 4.33, 31.07], [-4.17, 6.49, 29.65], [-3.3, 4.42, 28.15], [-6.07, 5.28, 39.39], [-6.73, 7.56, 38.18], [-8.71, 6.19, 36.69], [-6.74, 7.55, 35.28], [-6.08, 5.27, 33.9], [-6.75, 7.54, 32.51], [-6.02, 5.28, 31.11], [-6.72, 7.38, 29.62], [-5.92, 5.48, 27.75], [-4.75, 0.72, 39.39], [-5.41, 3.0, 38.18], [-7.39, 1.63, 36.69], [-5.42, 3.0, 35.28], [-4.76, 0.72, 33.9], [-5.38, 3.0, 32.46], [-4.81, 0.69, 31.12], [-5.35, 3.25, 29.45], [-4.73, 0.66, 28.5], [-8.71, 6.19, 39.39], [-9.37, 0.26, 38.18], [-11.35, 7.1, 36.69], [-9.37, 0.26, 35.28], [-8.72, 6.19, 33.9], [-9.42, 0.24, 32.47], [-8.7, 6.24, 31.09], [-9.4, 0.19, 29.56], [-8.7, 6.06, 28.13], [-7.39, 1.63, 39.39], [-8.05, 3.91, 38.18], [-10.03, 2.54, 36.69], [-8.05, 3.91, 35.28], [-7.4, 1.63, 33.9], [-8.03, 3.95, 32.51], [-7.4, 1.65, 31.16], [-7.92, 4.09, 29.67], [-7.29, 1.59, 28.63], [-11.34, 7.1, 39.39], [-0.14, 1.17, 38.18], [-2.12, 8.01, 36.69], [-0.14, 1.17, 35.28], [-11.35, 7.1, 33.9], [-0.17, 1.17, 32.45], [-11.39, 7.16, 30.97], [-0.17, 1.3, 29.41], [-11.39, 7.09, 28.29], [-10.02, 2.54, 39.39], [-10.69, 4.82, 38.18], [-0.8, 3.45, 36.69], [-10.69, 4.82, 35.28], [-10.03, 2.54, 33.9], [-10.71, 4.85, 32.5], [-10.02, 2.55, 31.2], [-10.65, 4.89, 29.74], [-9.86, 2.72, 28.61], [-2.11, 8.01, 39.39], [-2.77, 2.09, 38.18], [-4.75, 0.72, 36.69], [-2.78, 2.08, 35.28], [-2.12, 8.01, 33.9], [-2.77, 2.07, 32.46], [-2.12, 8.07, 30.98], [-2.73, 2.11, 29.6], [-2.29, 7.78, 28.33], [-0.79, 3.45, 39.39], [-1.45, 5.73, 38.18], [-3.44, 4.36, 36.69], [-1.46, 5.73, 35.28], [-0.8, 3.45, 33.9], [-1.44, 5.74, 32.45], [-0.76, 3.4, 31.01], [-1.43, 5.59, 29.72], [-1.38, 5.56, 26.91]], "relaxed_positions_A": [[-0.08, 0.8, 6.69], [-3.19, 2.47, 7.38], [-4.22, 1.06, 6.83], [-1.42, 1.73, 7.32], [-3.68, 4.08, 7.04], [-5.83, 7.28, 7.27], [-2.79, 6.63, 7.66], [-4.12, 7.74, 7.93], [-1.19, 6.83, 8.49], [-1.25, 1.7, 9.23], [-3.12, 4.95, 8.51], [-1.34, 5.16, 9.22], [-2.87, 2.53, 9.33], [-4.24, 0.0, 9.7], [-1.21, 8.18, 9.74], [-5.73, 2.6, 9.74], [-4.37, 5.28, 9.88], [-0.03, 4.37, 10.22], [-4.21, 1.73, 10.28], [-4.18, 6.82, 10.87], [-1.2, 7.85, 11.51], [-5.68, 6.89, 11.93], [-2.71, 6.92, 11.95], [-0.37, 4.1, 12.04], [-4.32, 1.78, 12.11], [-1.35, 1.23, 12.43], [-0.0, 2.44, 12.72], [-0.0, 5.53, 13.15], [-2.97, 1.42, 13.31], [-2.97, 6.54, 13.73], [-4.32, 5.33, 14.02], [-1.35, 5.88, 14.34], [-3.34, 8.21, 14.41], [-5.68, 2.81, 14.51], [-2.71, 2.78, 14.53], [-4.17, 3.77, 14.98], [-1.21, 2.71, 15.59], [-1.21, 5.83, 16.17], [-2.97, 0.25, 16.2], [-1.35, 1.1, 16.46], [-2.71, 6.72, 16.76], [-4.17, 4.1, 16.78], [-1.2, 4.1, 16.78], [-5.68, 6.72, 16.8], [-4.32, 1.1, 17.1], [-0.0, 0.25, 17.37], [-4.17, 5.83, 17.39], [-4.17, 2.71, 17.97], [-1.21, 3.77, 18.58], [-5.68, 2.78, 19.04], [-2.71, 2.81, 19.05], [-0.37, 0.0, 19.15], [-4.32, 5.88, 19.22], [-1.35, 5.33, 19.54], [-0.0, 6.54, 19.83], [-0.0, 1.42, 20.25], [-2.97, 5.53, 20.42], [-2.97, 2.44, 20.84], [-4.32, 1.23, 21.13], [-1.35, 1.78, 21.45], [-3.34, 4.1, 21.52], [-5.68, 6.92, 21.62], [-2.71, 6.89, 21.63], [-4.17, 7.86, 22.11], [-1.2, 6.83, 22.7], [-1.22, 1.8, 23.26], [-2.96, 4.39, 23.31], [-1.34, 5.24, 23.64], [-2.74, 2.64, 23.84], [-4.16, 8.19, 23.92], [-1.18, 0.07, 23.84], [-5.7, 2.71, 23.85], [-4.26, 5.26, 24.28], [-11.83, 4.35, 24.55], [-4.24, 1.74, 24.39], [-4.14, 6.85, 25.24], [-1.22, 8.14, 25.64], [-5.68, 6.83, 26.21], [-2.64, 7.15, 26.34], [-0.17, 4.11, 26.38], [-4.41, 1.76, 26.23], [-1.42, 1.61, 26.34], [-11.78, 2.43, 27.11], [-2.91, 2.28, 27.18], [-6.01, 0.8, 6.69], [-9.12, 2.47, 7.38], [-10.16, 1.06, 6.83], [-7.36, 1.73, 7.32], [-9.62, 4.08, 7.04], [-11.76, 7.28, 7.27], [-8.73, 6.63, 7.66], [-10.06, 7.74, 7.93], [-7.12, 6.83, 8.49], [-7.19, 1.7, 9.23], [-9.06, 4.95, 8.51], [-7.27, 5.16, 9.22], [-8.8, 2.53, 9.33], [-10.17, 0.0, 9.7], [-7.15, 8.18, 9.74], [-11.66, 2.6, 9.74], [-10.31, 5.28, 9.88], [-5.96, 4.37, 10.22], [-10.14, 1.73, 10.28], [-10.12, 6.82, 10.87], [-7.14, 7.85, 11.51], [-11.61, 6.89, 11.93], [-8.64, 6.92, 11.95], [-6.31, 4.1, 12.04], [-10.26, 1.78, 12.11], [-7.29, 1.23, 12.43], [-5.94, 2.44, 12.72], [-5.94, 5.53, 13.15], [-8.9, 1.42, 13.31], [-8.9, 6.54, 13.73], [-10.26, 5.33, 14.02], [-7.29, 5.88, 14.34], [-9.28, 8.21, 14.41], [-11.61, 2.81, 14.51], [-8.64, 2.78, 14.53], [-10.11, 3.77, 14.98], [-7.14, 2.71, 15.59], [-7.14, 5.83, 16.17], [-8.9, 0.25, 16.2], [-7.29, 1.1, 16.46], [-8.64, 6.72, 16.76], [-10.1, 4.1, 16.78], [-7.14, 4.1, 16.78], [-11.61, 6.72, 16.8], [-10.26, 1.1, 17.1], [-5.94, 0.25, 17.37], [-10.11, 5.83, 17.39], [-10.11, 2.71, 17.97], [-7.14, 3.77, 18.58], [-11.61, 2.78, 19.04], [-8.64, 2.81, 19.05], [-6.31, 0.0, 19.15], [-10.26, 5.88, 19.22], [-7.29, 5.33, 19.54], [-5.94, 6.54, 19.83], [-5.94, 1.42, 20.25], [-8.9, 5.53, 20.42], [-8.9, 2.44, 20.84], [-10.26, 1.23, 21.13], [-7.29, 1.78, 21.45], [-9.28, 4.1, 21.52], [-11.61, 6.92, 21.62], [-8.64, 6.89, 21.63], [-10.11, 7.86, 22.07], [-7.14, 6.84, 22.69], [-7.16, 1.77, 23.29], [-8.9, 4.39, 23.31], [-7.3, 5.27, 23.61], [-8.67, 2.64, 23.85], [-10.09, 8.18, 23.85], [-7.11, 0.02, 23.88], [-11.6, 2.71, 23.76], [-10.23, 5.25, 24.28], [-5.91, 4.44, 24.52], [-10.17, 1.73, 24.35], [-10.17, 6.86, 25.15], [-7.07, 7.82, 25.67], [-11.71, 7.03, 26.23], [-8.76, 7.23, 26.35], [-6.39, 4.19, 26.28], [-10.44, 1.54, 26.13], [-7.37, 1.3, 26.39], [-6.0, 2.54, 26.88], [-9.13, 0.8, 27.15], [-3.41, 4.38, 39.39], [-4.08, 6.66, 38.17], [-6.06, 5.29, 36.68], [-4.08, 6.66, 35.27], [-3.42, 4.38, 33.89], [-4.04, 6.64, 32.49], [-3.4, 4.32, 31.07], [-4.15, 6.49, 29.65], [-3.29, 4.4, 28.16], [-6.05, 5.29, 39.39], [-6.71, 7.57, 38.17], [-8.69, 6.2, 36.68], [-6.72, 7.57, 35.27], [-6.06, 5.29, 33.89], [-6.73, 7.55, 32.5], [-6.02, 5.28, 31.12], [-6.72, 7.35, 29.62], [-5.88, 5.46, 27.75], [-4.73, 0.73, 39.39], [-5.39, 3.01, 38.17], [-7.38, 1.64, 36.68], [-5.4, 3.01, 35.27], [-4.74, 0.73, 33.89], [-5.37, 3.02, 32.45], [-4.79, 0.69, 31.16], [-5.37, 3.27, 29.43], [-4.75, 0.67, 28.55], [-8.69, 6.2, 39.39], [-9.35, 0.28, 38.17], [-11.33, 7.11, 36.68], [-9.36, 0.27, 35.27], [-8.7, 6.2, 33.89], [-9.39, 0.25, 32.47], [-8.71, 6.24, 31.1], [-9.4, 0.18, 29.58], [-8.7, 6.06, 28.14], [-7.37, 1.64, 39.39], [-8.03, 3.92, 38.17], [-10.01, 2.55, 36.68], [-8.04, 3.92, 35.27], [-7.38, 1.64, 33.89], [-8.02, 3.97, 32.51], [-7.37, 1.67, 31.19], [-7.94, 4.1, 29.68], [-7.29, 1.58, 28.65], [-11.33, 7.12, 39.39], [-0.12, 1.19, 38.17], [-2.1, 8.03, 36.68], [-0.12, 1.18, 35.27], [-11.34, 7.11, 33.89], [-0.14, 1.17, 32.45], [-11.39, 7.16, 30.99], [-0.17, 1.3, 29.42], [-11.41, 7.09, 28.31], [-10.01, 2.56, 39.39], [-10.67, 4.84, 38.17], [-0.78, 3.47, 36.68], [-10.67, 4.83, 35.27], [-10.02, 2.55, 33.89], [-10.7, 4.86, 32.51], [-9.99, 2.55, 31.22], [-10.65, 4.88, 29.74], [-9.86, 2.7, 28.64], [-2.09, 8.03, 39.39], [-2.76, 2.1, 38.17], [-4.74, 0.73, 36.68], [-2.76, 2.1, 35.27], [-2.1, 8.02, 33.89], [-2.75, 2.09, 32.46], [-2.1, 8.06, 31.02], [-2.73, 2.12, 29.63], [-2.3, 7.85, 28.35], [-0.77, 3.47, 39.39], [-1.44, 5.75, 38.17], [-3.42, 4.38, 36.68], [-1.44, 5.74, 35.27], [-0.78, 3.46, 33.89], [-1.43, 5.75, 32.46], [-0.74, 3.4, 31.03], [-1.42, 5.6, 29.72], [-1.39, 5.56, 26.87]], "largest_force_eV_per_A": 0.036}, "notes_on_the_results": {"warnings": ["Alone, the slab of Ge₃N₄ has states deep in its gap, as a face that isn't fully reconstructed does. Its bare levels, the dipole and the work may therefore be far from a real surface's, and so may the line-up where the crystals hardly bond.", "The joined cell has rearranged, moving an atom of Pt in Pt by 2.6 Å, and another search could end elsewhere."]}, "run_times": ["structure search with the learned potential PET-MAD and D3 (249 atoms): 1,177 s on 16 vCPUs (AMD EPYC).", "r²SCAN+rVV10 potentials and edges of a bulk crystal in our DFT code (28 atoms): 26 s on 16 vCPUs (AMD EPYC).", "HSE06 band edges of a bulk crystal in our DFT code (28 atoms): 16 s on 60 vCPUs (AMD EPYC).", "r²SCAN+rVV10 relaxation of a slab in our DFT code, 3 runs (81 to 249 atoms): 102 to 811 s each on 16 vCPUs (AMD EPYC).", "r²SCAN+rVV10 single point of a slab in our DFT code (249 atoms): 469 s on 60 vCPUs (Intel Xeon).", "r²SCAN+rVV10 single point of a slab in our DFT code, 2 runs (81 to 168 atoms): 184 to 209 s each on 16 vCPUs (AMD EPYC)."]}